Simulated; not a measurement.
{"formula": "Sc2Ge5", "space_group": "Pmmn", "property": "plasma frequency and Fermi velocity", "method": {"name": "r²SCAN", "program": "The DFT code and BoltzTraP2 26.3.1", "known_error": "In our tests on 28 metals, its plasma frequencies missed the measured ones by 13% in the median and were mostly too high, most of all in the magnets Fe and FeSn, at 1.7 and 2.6 times the measured."}, "notes": ["BoltzTraP2 interpolated the bands from 2592 irreducible k-points. The sums over the Fermi surface are at 300 K, without spin–orbit coupling. The plasma frequency is Drude's, unscreened. All electrons are taken to have one mean free path λ, which isn't calculated. Correlations that make electrons heavier are left out."], "structure": {"origin_choice": 2, "cell": {"a": 3.815, "b": 3.881, "c": 17.408}, "sites": [["Sc", "2a", 0.25, 0.25, 0.1268], ["Sc", "2b", 0.25, 0.75, 0.6928], ["Ge", "2a", 0.25, 0.25, 0.4288], ["Ge", "2a", 0.25, 0.25, 0.5718], ["Ge", "2a", 0.25, 0.25, 0.8345], ["Ge", "2b", 0.25, 0.75, 0.003], ["Ge", "2b", 0.25, 0.75, 0.2616]], "relaxed_in": "r²SCAN", "starting_structure": "a guess, made by putting other elements into a structure that a learned potential had relaxed, and scaling its cell"}, "values": {"plasma_frequency_eV": 4.97, "rms_fermi_velocity_1e5_m_per_s": 6.83, "resistivity_times_mean_free_path_1e-16_ohm_m2": 15.0, "lowest_plasma_frequency_eV": 2.59, "highest_plasma_frequency_eV": 6.15, "resistivity_times_mean_free_path_along_best_axis_1e-16_ohm_m2": 10.0, "resistivity_times_mean_free_path_along_worst_axis_1e-16_ohm_m2": 42.8}, "ground_state": {"method": "r²SCAN", "program": "dft", "energy_above_hull_meV_per_atom": 45, "magnetic_order": "none"}, "notes_on_the_results": {"notes": ["The plasma frequency is 6.15 eV along a, 5.43 along b and 2.59 along c, with a root mean square of 4.97. On their own k-mesh, these sums have 0.37 states per eV and atom at the Fermi level.", "The resistivity times λ is 10.0 × 10⁻¹⁶ Ω m² along a, 12.9 along b and 42.8 along c, with a harmonic mean of 15.0."]}, "run_times": {"this_property": ["r²SCAN single point with band energies, 10 runs (14 atoms, 180 k-points): from 12 s (bands at 70 k-points) to 77 s (bands at 1,296 k-points) on 16 vCPUs (AMD EPYC), summing to 6.5 min.", "BoltzTraP2, band interpolation and Boltzmann transport, 5 runs (14 atoms, 8 bands): from 7 s (70 irreducible k-points) to 33 s (2,592 irreducible k-points) on 4 vCPUs (AMD EPYC), summing to 64 s.", "Together these used 1.8 vCPU-hours."]}}